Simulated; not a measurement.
{"series": "Pairs of a vacancy of N with a defect on a site of N in orthorhombic Si2N2O, at the charge -2", "what_changes": "the partner", "about": "These values are gathered from the members' own records, and the series may have further members that aren't given here. A pair of members is compared in the methods that have both. The methods disagree on it if two put it in opposite orders, each by more than any stated margin, and it's otherwise too close to tell if one is within that margin. Signs are counted likewise. A percentage is null where the mean size is within the margin. Agreement between methods doesn't show that they're right.", "quantities": [{"quantity": "the relaxation volume with the Fermi level tied to the valence band's edge, in Å³", "methods_and_checks": ["Plane-wave PAW DFT, from supercells' stresses, with each method on its own lattice. Against measurements, and as a share of their mean size, HSE06 missed the volumes of 12 dopants in Si, Ge, GaAs and diamond by 20% on average, the pressure shifts of 16 levels in Si, Ge, GaAs and InP by 19%, and the traceless dipoles of 6 defects in Si and diamond by 26%, with every clear sign right. Most of those levels' shifts are largely the band's own. No other host was checked, and so no oxide or nitride."], "members": [{"member": "C on a site of N", "note": "In the search this pair lay above its separated parts at every Fermi level, so it isn't bound, and would last only while they can't move.", "HSE06": 7.8, "DD-r²SCAN": 8.2, "r²SCAN": 9.2}, {"member": "O on a site of N", "HSE06": 7.0, "DD-r²SCAN": 7.4, "r²SCAN": 8.9}], "agreement": {"margin": 0.7, "all methods": {"on_each_member's_sign": {"agree": 2, "disagree": 0}, "on_each_pair's_order": {"agree": 0, "disagree": 0, "too_close_to_tell": 1}}, "DD-r²SCAN against HSE06": {"on_each_member's_sign": {"agree": 2, "disagree": 0}, "on_each_pair's_order": {"agree": 1, "disagree": 0}, "mean_difference": 0.4, "mean_absolute_difference_as_percent_of_the_mean_size": 5.4, "mean_absolute_difference_in_changes_between_members_as_percent_of_their_mean_size": 0.0}, "r²SCAN against HSE06": {"on_each_member's_sign": {"agree": 2, "disagree": 0}, "on_each_pair's_order": {"agree": 0, "disagree": 0, "too_close_to_tell": 1}, "mean_difference": 1.65, "mean_absolute_difference_as_percent_of_the_mean_size": 22.3, "mean_absolute_difference_in_changes_between_members_as_percent_of_their_mean_size": 62.5}}}]}